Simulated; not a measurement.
{"material": "amorphous Si₇₇Y₁₄Ta₉ oxide", "family": "silicate, aluminate and oxynitride glasses", "design": {"Al": 0, "Mg": 0, "Sr": 0, "La": 0, "Y": 14, "Sc": 0, "Ta": 9, "Ti": 0, "nitrogen": 0}, "nominal_atomic_percent": {"Si": 25.88, "Y": 4.71, "Ta": 3.02, "O": 66.39}, "method": "One small cell of this glass, which a learned potential quenched from the melt. r²SCAN in the DFT code relaxed the atoms without spin, in a cell whose volume the potential had set, and HSE06 was run on the result. A gap lies between a cell's highest filled and lowest empty levels at Γ, so tail and defect states count. The formation energy is from the elements' crystals and O₂ and N₂ molecules, with no correction. The quench is many orders of magnitude faster than any real melt's, and the glass has no hydrogen or pores, so a deposited film may be denser or lighter. This composition may crystallise or unmix when it is really melted.", "check_against_measurements": "None of these values has been checked against measurements.", "atoms_in_the_cell": {"O": 53, "Si": 21, "Ta": 2, "Y": 4}, "shows_crystalline_order": false, "formation_energy_ev_per_atom": -3.012, "r2scan_gap_ev": 4.457, "hse06_gap_ev": 5.583, "relaxation": {"converged": true, "steps": 7, "energy_change_ev": -0.146, "largest_force_left_ev_per_angstrom": 0.058}, "structure_from_the_learned_potential": {"cubic_cell_side_angstrom": 10.638, "positions_angstrom": {"O": [[5.609, 3.222, 2.321], [1.582, 8.591, 9.419], [6.536, 5.395, 9.171], [7.65, 3.554, 0.807], [4.207, 9.274, 8.757], [4.699, 4.926, 7.291], [5.932, 4.153, 4.726], [4.162, 5.942, 2.477], [0.158, 6.95, 8.113], [4.135, 4.344, 10.35], [8.999, 4.472, 5.331], [9.4, 8.259, 9.985], [2.749, 6.667, 7.22], [7.982, 3.41, 3.496], [10.019, 2.54, 0.453], [7.486, 1.243, 2.186], [1.077, 8.91, 1.731], [9.753, 4.927, 1.44], [7.517, 7.383, 1.083], [7.382, 2.173, 5.824], [7.54, 9.927, 0.47], [5.333, 7.536, 7.208], [2.868, 10.605, 2.823], [2.139, 4.623, 1.343], [7.22, 4.55, 6.8], [3.372, 3.939, 3.67], [3.851, 7.327, 10.409], [10.424, 1.133, 6.541], [2.518, 1.06, 5.648], [9.132, 7.032, 3.314], [1.168, 0.819, 1.004], [8.441, 0.969, 8.204], [3.157, 9.847, 0.384], [1.497, 5.874, 3.486], [10.203, 9.541, 7.914], [4.673, 1.877, 4.328], [5.47, 10.248, 2.265], [1.885, 2.841, 10.106], [0.772, 4.787, 7.024], [4.008, 8.277, 3.201], [6.452, 10.008, 7.544], [6.199, 2.816, 8.398], [0.325, 2.375, 3.907], [4.838, 1.225, 6.86], [6.396, 7.01, 3.4], [0.3, 1.037, 9.148], [7.785, 9.257, 2.94], [1.862, 5.39, 9.427], [9.245, 4.408, 9.416], [0.391, 9.85, 4.447], [4.509, 10.108, 4.856], [6.687, 8.172, 9.384], [4.333, 6.469, 5.089]], "Si": [[7.855, 8.456, 10.485], [2.552, 4.285, 10.423], [9.978, 0.521, 7.979], [2.008, 10.178, 1.469], [6.095, 4.414, 8.001], [4.284, 6.392, 6.716], [9.193, 3.958, 0.304], [7.49, 3.747, 5.213], [4.114, 0.923, 5.48], [4.794, 6.939, 3.635], [4.255, 9.87, 3.265], [3.175, 8.679, 9.897], [0.047, 8.377, 8.938], [7.766, 7.624, 2.736], [2.73, 5.11, 2.747], [0.689, 1.84, 10.496], [4.883, 3.357, 3.782], [1.497, 5.88, 7.929], [7.057, 10.359, 1.974], [5.658, 8.769, 8.221], [7.193, 2.838, 2.181]], "Ta": [[6.718, 1.308, 7.365], [0.768, 0.943, 4.966]], "Y": [[9.325, 5.125, 7.474], [10.144, 4.405, 3.451], [5.386, 5.942, 0.204], [0.487, 7.922, 3.427]]}}, "structure_relaxed_by_dft": {"cubic_cell_side_angstrom": 10.638, "positions_angstrom": {"O": [[5.605, 3.264, 2.288], [1.573, 8.56, 9.463], [6.551, 5.393, 9.153], [7.656, 3.587, 0.811], [4.179, 9.246, 8.762], [4.67, 4.938, 7.305], [5.905, 4.14, 4.715], [4.198, 5.925, 2.494], [0.147, 6.955, 8.108], [4.136, 4.313, 10.284], [8.978, 4.474, 5.341], [9.384, 8.269, 9.965], [2.729, 6.673, 7.192], [7.966, 3.389, 3.505], [10.016, 2.529, 0.508], [7.46, 1.265, 2.155], [1.07, 8.895, 1.735], [9.766, 4.899, 1.521], [7.54, 7.402, 1.089], [7.383, 2.168, 5.855], [7.53, 9.94, 0.446], [5.332, 7.531, 7.228], [2.863, 10.568, 2.822], [2.163, 4.671, 1.31], [7.191, 4.546, 6.795], [3.342, 3.914, 3.642], [3.857, 7.283, 10.417], [10.432, 1.17, 6.59], [2.54, 1.076, 5.595], [9.133, 7.079, 3.344], [1.18, 0.812, 1.027], [8.447, 0.969, 8.205], [3.168, 9.804, 0.398], [1.512, 5.875, 3.488], [10.235, 9.548, 7.916], [4.696, 1.855, 4.246], [5.467, 10.246, 2.24], [1.867, 2.855, 10.125], [0.722, 4.828, 6.965], [4.031, 8.27, 3.19], [6.427, 10.018, 7.571], [6.175, 2.827, 8.407], [0.318, 2.29, 3.887], [4.869, 1.268, 6.789], [6.415, 7.026, 3.399], [0.3, 1.031, 9.188], [7.784, 9.29, 2.927], [1.865, 5.361, 9.364], [9.301, 4.432, 9.472], [0.418, 9.856, 4.469], [4.516, 10.106, 4.829], [6.673, 8.171, 9.388], [4.351, 6.488, 5.1]], "Si": [[7.842, 8.465, 10.474], [2.554, 4.295, 10.391], [9.983, 0.522, 8.016], [2.015, 10.16, 1.465], [6.072, 4.432, 7.991], [4.274, 6.405, 6.729], [9.22, 3.954, 0.352], [7.472, 3.758, 5.216], [4.141, 0.928, 5.434], [4.814, 6.942, 3.636], [4.262, 9.864, 3.242], [3.182, 8.636, 9.915], [0.053, 8.374, 8.944], [7.777, 7.661, 2.734], [2.739, 5.126, 2.731], [0.688, 1.84, 10.532], [4.866, 3.357, 3.743], [1.479, 5.874, 7.891], [7.053, 10.378, 1.945], [5.64, 8.779, 8.23], [7.186, 2.86, 2.17]], "Ta": [[6.709, 1.338, 7.399], [0.768, 0.931, 5.013]], "Y": [[9.288, 5.132, 7.516], [10.178, 4.329, 3.507], [5.392, 5.874, 0.22], [0.494, 7.928, 3.434]]}}, "run_times": ["a learned potential's quench at 7 K/ps in LAMMPS, 4 melts to a run, 4 runs (399 to 401 atoms): 3,135 to 3,572 s each on 4 vCPUs (AMD EPYC).", "a learned potential's quench of 6 small cells in LAMMPS (80 atoms): 226 s on 4 vCPUs (AMD EPYC).", "r²SCAN relaxation, 6 runs (78 to 81 atoms): 29 to 68 s each on 16 vCPUs (AMD EPYC, Intel Xeon).", "r²SCAN single point, 6 runs (78 to 81 atoms): 5 to 13 s each on 16 vCPUs (AMD EPYC, Intel Xeon).", "HSE06 single point, 6 runs (78 to 81 atoms): 12 to 39 s each on 16 vCPUs (AMD EPYC, Intel Xeon)."]}